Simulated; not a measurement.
{"formula": "Sr3ZrF10", "space_group": "Cmcm", "property": "Bader charges", "method": {"name": "r²SCAN, with Bader's analysis of the density", "program": "our DFT code", "known_error": "In our tests on over 100 crystals, our DFT code's and VASP's mean charges of an element differed by 0.01 e in the median, and by about 0.3 e at most, in perchlorates, where our DFT code's match a calculation with all the electrons."}, "notes": ["Sites are numbered by element in the order of the structure's list, and are given only where an element's atoms differ by 0.05 e or more.", "A Bader charge is not an oxidation state: in a salt it's usually smaller, and in an alloy it also counts how the atoms share the space.", "Our own script averages the atoms' charges, and gives any maximum of the density on a bond between two like atoms of a non-metal or metalloid to those atoms.", "The remaining notes are on the crystal's structure and ground state.", "The gap of a halide in r²SCAN is typically 25 to 35% too narrow, by our tests."], "values": {"mean_charges_e": {"Sr": 1.74, "Zr": 2.88, "F": -0.81}, "charges_of_unlike_sites_e": {"F1": -0.85, "F2": -0.77, "F3": -0.8, "F4": -0.82}, "mean_basin_volumes_Å3": {"Sr": 16.3, "Zr": 9.2, "F": 13.5}}, "structure": {"cell": {"a": 10.435, "b": 12.661, "c": 5.857}, "sites": [["Sr", "4c", 0, 0.1083, 0.25], ["Sr", "8g", 0.2162, 0.3911, 0.25], ["Zr", "4c", 0, 0.6822, 0.25], ["F", "8e", 0.1367, 0, 0], ["F", "8f", 0, 0.3989, 0.0486], ["F", "8g", 0.1693, 0.5924, 0.25], ["F", "16h", 0.1222, 0.2248, 0.5304]], "relaxed_in": "r²SCAN", "starting_structure": "a guess, made by putting other elements into another crystal's structure, and relaxing or resizing it with learned potentials"}, "ground_state": {"method": "r²SCAN", "program": "our DFT code", "energy_above_hull_meV_per_atom": 2, "magnetic_order": "none"}, "run_times": {"this_property": ["Our DFT code, r²SCAN single point with Bader charges (28 atoms, 120 k-points): 16 s on 16 vCPUs (AMD EPYC)."]}}